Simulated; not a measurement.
{"formula": "LiRa2RuO6", "space_group": "Fm-3m", "property": "magnetic ground state among collinear orders", "method": {"name": "r²SCAN", "program": "dft", "known_error": "On oxides and halides that come out as metals without a U in our tests, it told rightly whether a magnet has a net moment or is an antiferromagnet in 25 of 44, and gave moments to 32 of 38 that have no magnetic order."}, "notes": ["The moments are spins alone, and a site's is that within a sphere whose radius is about 0.4 of its atom's shortest bond. That holds only a third to three quarters of a 4d or 5d ion's spin.", "The values with spin–orbit coupling rest on a further run, with no atom moved and the spins started along c. All the others leave it out.", "The polarisation is averaged over about 0.1 eV.", "Nearly all the compounds of Ra from which the hull is built are copies of like elements' compounds, so a missing competing phase is likelier than usual.", "Without a U, r²SCAN can turn an insulating oxide or halide with moments into a metal.", "The magnetic orders were compared without spin–orbit coupling, which is strong on Ru, and can change which is lowest.", "r²SCAN can give a metal moments that are too large, or that the real one lacks, and can choose the wrong order."], "caution": "Some of these results are doubtful; see the notes after them.", "values": {"magnetic_order": "ferromagnetic", "kind_of_order_is_decided_in_this_method": true, "net_moment_μB_per_formula_unit": 1.0, "magnetisation_T": 0.084, "site_moments_μB": {"Ru": 0.56}, "spin_polarisation_at_fermi_level_percent": 95, "with_spin_orbit": {"sizes_of_spin_moments_μB": {"Ru": 0.56}, "net_spin_moment_μB_per_formula_unit": 1.0}, "without_it_on_the_same_k_points": {"sizes_of_spin_moments_μB": {"Ru": 0.56}, "net_spin_moment_μB_per_formula_unit": 1.0}, "list_of_orders": [{"order": "parallel spins", "energy_meV_per_magnetic_atom": 0}, {"order": "spins opposed in 1/4 of the Ru–Ru pairs at 5.81 Å", "energy_meV_per_magnetic_atom": 14.0}, {"order": "spins opposed in half of the Ru–Ru pairs at 5.81 Å", "energy_meV_per_magnetic_atom": 29}, {"order": "spins opposed in 2/3 of the Ru–Ru pairs at 5.81 Å (0.4 μB on Ru)", "energy_meV_per_magnetic_atom": 40}]}, "structure": {"cell": {"a": 8.218}, "sites": [["Li", "4a", 0, 0, 0], ["Ra", "8c", 0.25, 0.25, 0.25], ["Ru", "4b", 0.5, 0.5, 0.5], ["O", "24e", 0.2697, 0, 0]], "relaxed_in": "r²SCAN", "starting_structure": "a guess, made by putting other elements into another crystal's structure, with its cell estimated from like compounds, by learned potentials and a fit to DFT's volumes"}, "ground_state": {"method": "r²SCAN", "program": "dft", "energy_above_hull_meV_per_atom": 1}, "notes_on_the_results": {"notes": ["By their coarse meshes of k-points, the list's energies can be several meV off.", "This is the lowest state found from nine collinear starts. The list's distances and energies, per Ru, are from rougher runs with fewer k-points, on the structure relaxed from parallel spins. With the two compared states relaxed and with the full k-points, the best other state of short period (spins opposed in half of the pairs at 5.81 Å) lies 24 meV per Ru higher. An order that turns over less often, as with two layers up and two down, or unevenly, as with one spin in four, lies closer to parallel spins, at +12.0 meV per Ru with the full k-points, but isn't counted as the best other state. The list leaves out the state without moments, which lies at +67.", "The Ru ions lie on a symmetry axis and, by a rough count from the net moment, may have their d level partly filled. Uniform strains that split it led to no clearly lower state, but no run started from a Jahn–Teller distortion that alternates from ion to ion. So r²SCAN could have missed a gap that needs such a distortion, or an order of the orbitals or charges.", "The minority spin has a gap of 0.93 eV, with the Fermi level within 0.05 eV of its upper edge."]}}